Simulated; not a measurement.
{"series": "Local modes of C_N–H_i in wurtzite AlN, by charge", "what_changes": "the charge", "about": "These values are gathered from the members' own records, and the series may have further members that aren't given here. A pair of members is compared in the methods that have both. The methods disagree on it if two put it in opposite orders, each by more than any stated margin, and it's otherwise too close to tell if one is within that margin. Signs are counted likewise. A percentage is null where the mean size is within the margin. Agreement between methods doesn't show that they're right.", "quantities": [{"quantity": "the harmonic wavenumber of the highest local vibrational mode of the defect's light atoms and their neighbours, in cm⁻¹", "methods_and_checks": ["Plane-wave PAW DFT in VASP, by finite displacements, in cells of 64 to 224 sites. Each method relaxes the defect itself, on one fixed lattice. A mode counts as local only outside the host's phonon bands, so a defect with none may still vibrate faster than one whose mode lies in a gap between them. Another method's value is for the mode that is highest in r²SCAN, though it may not be that method's own highest. It's r²SCAN's value times their ratio, which may be from a smaller cell or fewer k-points. A small v is a vacancy. For modes of H, r²SCAN passed a check against 43 measured lines, mostly stretches, in Si, Ge, III–V and II–VI compounds and oxides. Taking the anharmonic fundamental where one is given, it was 3.3% off on average and 12% at worst, and its changes between defects in one host were 15% off, with the right sign in all 61 that were over 3%. Ten of those stretches have only a harmonic value, which was 5% too high on average. With the same anharmonic shifts, HSE06 was about 4% off (mostly too high), PBEsol 6% (mostly too low) and RPBE 3%."], "members": [{"member": "0", "note": "In r²SCAN it lies 241% above the host's phonon bands. The light atom with the largest share is H (92%), which is nearest to C at 1.09 Å.", "r²SCAN": 3066.0, "HSE06": 3062.0, "PBEsol": 2914.0, "RPBE": 2968.0}, {"member": "+1", "note": "In r²SCAN it lies 231% above the host's phonon bands. The light atom with the largest share is H (92%), which is nearest to C at 1.10 Å.", "r²SCAN": 2972.0, "HSE06": 2977.0, "PBEsol": 2826.0, "RPBE": 2895.0}, {"member": "+4", "note": "In r²SCAN it lies 254% above the host's phonon bands. The light atom with the largest share is H (93%), which is nearest to C at 1.08 Å. Its form may be metastable in r²SCAN.", "r²SCAN": 3180.0, "HSE06": 3204.0, "PBEsol": 3052.0, "RPBE": 3115.0}], "agreement": {"margin": 10.0, "all methods": {"on_each_member's_sign": {"agree": 3, "disagree": 0}, "on_each_pair's_order": {"agree": 3, "disagree": 0}}, "HSE06 against r²SCAN": {"on_each_member's_sign": {"agree": 3, "disagree": 0}, "on_each_pair's_order": {"agree": 3, "disagree": 0}, "mean_difference": 8.33, "mean_absolute_difference_as_percent_of_the_mean_size": 0.4, "mean_absolute_difference_in_changes_between_members_as_percent_of_their_mean_size": 13.5}, "PBEsol against r²SCAN": {"on_each_member's_sign": {"agree": 3, "disagree": 0}, "on_each_pair's_order": {"agree": 3, "disagree": 0}, "mean_difference": -142.0, "mean_absolute_difference_as_percent_of_the_mean_size": 4.6, "mean_absolute_difference_in_changes_between_members_as_percent_of_their_mean_size": 11.5}, "RPBE against r²SCAN": {"on_each_member's_sign": {"agree": 3, "disagree": 0}, "on_each_pair's_order": {"agree": 3, "disagree": 0}, "mean_difference": -80.0, "mean_absolute_difference_as_percent_of_the_mean_size": 2.6, "mean_absolute_difference_in_changes_between_members_as_percent_of_their_mean_size": 15.9}}}]}